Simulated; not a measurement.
{"series": "Adsorption of the methylsilanes on chlorinated monoclinic HfO₂(-111), with 2.3 terminal Cl and 6.9 bridging Cl per nm²", "what_changes": "the number of methyl groups", "about": "These values are gathered from the members' own records, and the series may have further members that aren't given here. A pair of members is compared in the methods that have both. The methods disagree on it if two put it in opposite orders, each by more than any stated margin, and it's otherwise too close to tell if one is within that margin. Signs are counted likewise. A percentage is null where the mean size is within the margin. Agreement between methods doesn't show that they're right.", "quantities": [{"quantity": "adsorption energy, in eV", "methods_and_checks": ["Plane-wave PAW DFT, with one adsorbate in a periodic slab's cell. A learned potential proposed the poses, r²SCAN+rVV10 relaxed the best, and the other functionals took its lowest structure, which they relaxed again on metals and left as it was elsewhere, so another form may be lower in them. Each value is for the lowest structure found in which the adsorbate stays whole, counted from the clean slab and the free adsorbate, and is negative for binding. A member that reacted in every start, or in effect in its lowest structure, is missing. Reactions weren't searched for and no barrier was calculated, so a member with no remark on a lower product may be only metastable too. Members can also differ in their cell, as each one's coverage shows, and unlike surfaces in their slab's thickness and in how fully they're ended."], "members": [{"member": "SiH4", "note": "0.8 per nm²; no bond to the surface; its class is unchecked against measurements", "r²SCAN+rVV10": -0.18, "rev-vdW-DF2": -0.18, "RPBE-D3": -0.2, "HSE06-D3": -0.27, "ωB97M-V": -0.23}, {"member": "SiHMe3", "note": "0.8 per nm²; no bond to the surface; its class is unchecked against measurements", "r²SCAN+rVV10": -0.39, "rev-vdW-DF2": -0.37, "RPBE-D3": -0.42, "HSE06-D3": -0.53, "ωB97M-V": -0.47}, {"member": "SiMe4", "note": "0.8 per nm²; no bond to the surface; its class is unchecked against measurements", "r²SCAN+rVV10": -0.36, "rev-vdW-DF2": -0.33, "RPBE-D3": -0.38, "HSE06-D3": -0.48, "ωB97M-V": -0.43}], "agreement": {"margin": 0.05, "all methods": {"on_each_member's_sign": {"agree": 3, "disagree": 0}, "on_each_pair's_order": {"agree": 2, "disagree": 0, "too_close_to_tell": 1}}, "rev-vdW-DF2 against r²SCAN+rVV10": {"on_each_member's_sign": {"agree": 3, "disagree": 0}, "on_each_pair's_order": {"agree": 2, "disagree": 0, "too_close_to_tell": 1}, "mean_difference": 0.0167, "mean_absolute_difference_as_percent_of_the_mean_size": 5.4, "mean_absolute_difference_in_changes_between_members_as_percent_of_their_mean_size": 14.3}, "RPBE-D3 against r²SCAN+rVV10": {"on_each_member's_sign": {"agree": 3, "disagree": 0}, "on_each_pair's_order": {"agree": 2, "disagree": 0, "too_close_to_tell": 1}, "mean_difference": -0.0233, "mean_absolute_difference_as_percent_of_the_mean_size": 7.5, "mean_absolute_difference_in_changes_between_members_as_percent_of_their_mean_size": 4.8}, "HSE06-D3 against r²SCAN+rVV10": {"on_each_member's_sign": {"agree": 3, "disagree": 0}, "on_each_pair's_order": {"agree": 2, "disagree": 0, "too_close_to_tell": 1}, "mean_difference": -0.117, "mean_absolute_difference_as_percent_of_the_mean_size": 37.6, "mean_absolute_difference_in_changes_between_members_as_percent_of_their_mean_size": 23.8}, "ωB97M-V against r²SCAN+rVV10": {"on_each_member's_sign": {"agree": 3, "disagree": 0}, "on_each_pair's_order": {"agree": 2, "disagree": 0, "too_close_to_tell": 1}, "mean_difference": -0.0667, "mean_absolute_difference_as_percent_of_the_mean_size": 21.5, "mean_absolute_difference_in_changes_between_members_as_percent_of_their_mean_size": 14.3}}}]}